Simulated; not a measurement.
{"subject": "a clean grain boundary", "material": "TaN (WC type)", "boundary": "(20-21) twin boundary", "method": "Plane-wave PAW DFT in our DFT code, at 0 K, without vibrations or spin–orbit coupling. The cell is a periodic bicrystal of 44 atoms, with two equivalent boundaries about 14 Å apart. r²SCAN relaxed its atoms (to 0.01 eV/Å, from a shaken start in place of the program's test for saddles) and its third vector, with the other two held at r²SCAN's bulk lattice. The boundary's energy is the bicrystal's excess over the perfect crystal, on the same k-points in the plane. The work of separation is the energy to part one boundary into two faces in the same repeat, so it has no plastic work and no larger reconstruction. The faces are as the cut leaves them, and may keep part of the boundary. r²SCAN relaxed the faces on a coarser mesh, and their energy is on the bicrystal's. The values in PBEsol and RPBE are single points on r²SCAN's structures, scaled evenly to each method's own bulk volume. The bicrystal's mesh has 190 k-points, a Gaussian smearing of 0.15 eV is extrapolated to none, and the smooth cutoff's middle is 510 eV in r²SCAN, 480 eV in PBEsol and 480 eV in RPBE. The search for lower electronic states was on for these energies.", "search": "Potentials only proposed the structures. 9,080 trials, many with annealing, varied the grains' slide and the boundary's number of atoms, in repeats of up to 3 coincidence cells, at the crystal's own composition. Most ran on the learned potential NEP89, and the learned potential PET-MAD ranked the best. The first two searches, which were independent, did not end on the same energy. r²SCAN relaxed 4 candidates, and this is the lowest that ended soundly, or the simplest within 0.003 J/m² plus 0.7% of it. The cut is the weakest that the potential found among 16 flat and wavy ones.", "lab_check": "Our energies of conducting compounds' boundaries have no lab check, as we found no usable measurement.", "our_tests": "These are of samples from all our crystals. Of 62 boundaries searched again, about three times as long and from other seeds, 4 fell by 3 to 5% in energy and no other by over 1%. In 30, grains 1.7 times as thick changed the energy by 1.3% on average (at most 6.5%), and the excess volume by 0.03 Å (10% of its mean). Relaxing 13 again, with no symmetry and the program's own tolerances and test for saddles, left 12 within 0.5%, while one grain of the other transformed. On six, VASP's r²SCAN was within 3% of our DFT code's in the work of separation, and in the energy within 4%, or 0.003 J/m² for a twin of 0.02.", "doubts": ["Its work of separation is an upper bound, as a larger repeat or a further search may find a weaker cut.", "Some of these results are doubtful; see the notes after them."], "geometry": {"relation": "The upper grain is the lower one turned by 180° about the boundary's normal.", "disorientation_deg": 48, "lower_grain's_directions": {"x": "[1-210]", "y": "[10-1-4]"}, "r²SCAN_lattice_constants_A": [2.937, 2.937, 2.885], "in_series": ["twins by 180° on planes through [1-210], at 132° (twice the plane's angle to (0001))", "twins by 180° about the boundary's normal"]}, "boundary_energy_J_m2": {"r²SCAN": 2.651, "PBEsol": 2.621, "RPBE": 2.208}, "work_of_separation_J_m2": {"r²SCAN": 3.75, "PBEsol": 4.01, "RPBE": 3.13}, "agreement": "The methods agree on the sign of the boundary's energy, and span 17% of r²SCAN's value. The methods agree on the sign of the work of separation, and span 23% of r²SCAN's value.", "r²SCAN_plain_faces": {"about": "r²SCAN relaxed the perfect crystal's slab, 14 Å thick or more and in its smallest repeat, at the flat cut on this plane that the potential found weakest. Where the grains' planes differ, it's the mean of their two slabs. The work to those faces is the work of that cleaving less the boundary's energy.", "work_of_cleaving_the_perfect_crystal_J_m2": 6.26, "work_of_separation_to_those_faces_J_m2": 3.61}, "r²SCAN_form": {"about": "A bond joins unlike atoms within 2.78 Å, so any between like atoms go uncounted. An atom is disturbed if its nearest shells, of twelve or more atoms, lie, as a root mean square, over a tenth of the shortest bond from their places in either grain. A hole's radius is the distance from its middle to the nearest nucleus. Counts are for one boundary.", "excess_volume_A3_per_A2": 0.7, "repeat_in_coincidence_cells": 1, "repeat's_area_A2": 18.5, "the_boundary's_plane_is": "no mirror or glide plane", "disturbed_atoms_per_nm2": 59.4, "net_bonds_missing_per_nm2": 21.6, "bonds_cut_in_separation_per_nm2": 10.8, "shortest_distances_A": {"bicrystal": {"N–N": 2.75, "N–Ta": 2.06, "Ta–Ta": 2.88}, "bulk": {"N–N": 2.88, "N–Ta": 2.23, "Ta–Ta": 2.88}}, "roomiest_hole's_radius_A": {"bicrystal": 2.23, "bulk": 1.84}}, "r²SCAN_sites": {"about": "The 11 most disturbed of the boundary's unlike sites, and then the bulk's.", "columns": ["element", "height_over_the_boundary_A", "in_each_repeat", "bonds", "shortest_bond_A", "mean_bond_A", "voronoi_volume_A3", "bader_charge_e"], "rows": [["Ta", -0.96, 1, 4, 2.06, 2.18, 14.8, 1.33], ["Ta", 1.58, 1, 5, 2.17, 2.22, 12.9, 1.56], ["N", -0.52, 1, 6, 2.15, 2.27, 11.1, -1.72], ["N", 1.63, 1, 5, 2.06, 2.15, 10.8, -1.68], ["N", -1.62, 1, 5, 2.09, 2.15, 11.4, -1.74], ["Ta", -0.29, 1, 5, 2.06, 2.21, 13.5, 1.56], ["N", 2.7, 1, 5, 2.15, 2.19, 13.1, -1.66], ["Ta", 2.72, 1, 6, 2.12, 2.21, 11.4, 1.94], ["N", -2.86, 1, 5, 2.06, 2.15, 11.2, -1.68], ["Ta", -3.69, 1, 6, 2.18, 2.21, 11.0, 1.82], ["Ta", -2.56, 1, 6, 2.15, 2.2, 10.5, 1.77], ["Ta", "bulk", null, 6, 2.23, 2.23, 10.8, 1.66], ["N", "bulk", null, 6, 2.23, 2.23, 10.8, -1.66]]}, "r²SCAN_other_forms": [{"repeat_in_coincidence_cells": 1, "boundary_energy_J_m2": 2.756, "excess_volume_A3_per_A2": 0.86}, {"repeat_in_coincidence_cells": 1, "boundary_energy_J_m2": 2.928, "excess_volume_A3_per_A2": 0.76}], "r²SCAN_structure": {"about": "The relaxed bicrystal, in Cartesian Å. One boundary lies at z = 13.50, and the other at about 0.", "cell": [[2.937, 0.0, 0.0], [-1.468, 6.305, 0.0], [0.0, 0.0, 27.008]], "atoms": ["Ta 1.47 4.94 1.58", "N 0.00 3.26 1.63", "N 0.00 0.49 2.70", "Ta 1.47 2.18 2.72", "N 1.47 4.21 3.76", "Ta 0.00 5.88 3.96", "N 1.47 1.58 4.92", "Ta 0.00 3.23 5.10", "N 0.00 5.24 6.10", "Ta 0.00 0.61 6.28", "N 0.00 2.62 7.25", "Ta 1.47 4.27 7.45", "N 1.47 6.25 8.44", "Ta 1.47 1.64 8.60", "N 1.47 3.67 9.58", "Ta 0.00 5.31 9.81", "N 1.47 1.05 10.64", "Ta 0.00 2.64 10.94", "N 0.00 4.61 11.88", "Ta 1.47 0.28 12.55", "N 0.00 1.98 12.99", "Ta 1.47 3.79 13.21", "Ta 0.00 1.37 15.08", "N 1.47 3.05 15.14", "N 1.47 5.81 16.20", "Ta 0.00 4.12 16.22", "N 0.00 2.10 17.26", "Ta 1.47 0.43 17.47", "N 0.00 4.72 18.42", "Ta 1.47 3.07 18.60", "N 1.47 1.07 19.60", "Ta 1.47 5.70 19.79", "N 1.47 3.69 20.75", "Ta 0.00 2.03 20.95", "N 0.00 0.05 21.94", "Ta 0.00 4.67 22.11", "N 0.00 2.63 23.08", "Ta 1.47 1.00 23.32", "N 0.00 5.25 24.15", "Ta 1.47 3.67 24.45", "N 1.47 1.70 25.39", "Ta 0.00 6.02 26.05", "N 1.47 4.32 26.49", "Ta 0.00 2.51 26.72"]}, "notes_on_the_results": {"doubts": ["Few or none of the search's random starts led straight to this form, so a lower one may well exist.", "In r²SCAN, PBEsol and RPBE the cleaved cell is spin-polarised."]}, "run_times": ["search for the boundary's low forms, on the learned potential NEP89 (in LAMMPS) and the learned potential PET-MAD, 6 runs: 710 to 1,016 s each on 16 vCPUs (AMD EPYC, Intel Xeon).", "r²SCAN relaxation of the bulk, in our DFT code (2 atoms): 33 s on 16 vCPUs (AMD EPYC).", "r²SCAN relaxation of one form of the boundary, with single points of it and of the perfect crystal, in our DFT code, 4 runs (24 to 88 atoms): 300 to 1,779 s each on 16 vCPUs (AMD EPYC, Intel Xeon).", "r²SCAN single points of the bicrystal and the perfect crystal, in our DFT code, 3 runs (24 atoms): 1,275 to 2,445 s each on 16 vCPUs (AMD EPYC, Intel Xeon).", "search for the weakest cut, on the learned potential PET-MAD (44 atoms): 92 s on 16 vCPUs (AMD EPYC).", "r²SCAN relaxation and single point of the cleaved cell, in our DFT code, 2 runs (26 to 44 atoms): 1,348 to 2,489 s each on 16 vCPUs (AMD EPYC).", "PBEsol relaxation of the bulk, in our DFT code (2 atoms): 27 s on 16 vCPUs (AMD EPYC).", "PBEsol single points of the bicrystal and the perfect crystal, in our DFT code (24 atoms): 1,943 s on 16 vCPUs (Intel Xeon).", "PBEsol single point of the cleaved cell, in our DFT code (44 atoms): 1,342 s on 16 vCPUs (AMD EPYC).", "RPBE relaxation of the bulk, in our DFT code (2 atoms): 26 s on 16 vCPUs (AMD EPYC).", "RPBE single points of the bicrystal and the perfect crystal, in our DFT code (24 atoms): 943 s on 16 vCPUs (Intel Xeon 6975P-C).", "RPBE single point of the cleaved cell, in our DFT code (44 atoms): 1,047 s on 16 vCPUs (Intel Xeon 6975P-C).", "search for the perfect crystal's weakest flat cut, on the learned potential PET-MAD (26 atoms): 37 s on 8 vCPUs (AMD EPYC)."]}